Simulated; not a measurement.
{"series": "Wet etching by HO₂⁻, as an oxidant, with 6 further water molecules: Si–SiH₃, with H or SiH₃ on the centre", "what_changes": "the number of SiH₃ groups on the centre", "about": "These values are gathered from the members' own records, and the series may have further members that aren't given here. A pair of members is compared in the methods that have both. The methods disagree on it if two put it in opposite orders, each by more than any stated margin, and it's otherwise too close to tell if one is within that margin. Signs are counted likewise. A percentage is null where the mean size is within the margin. Agreement between methods doesn't show that they're right.", "quantities": [{"quantity": "the free-energy barrier at 25 °C, in kJ/mol, as the largest rise from the separate reactants, their complex or an intermediate", "methods_and_checks": ["Each cluster is a free molecule, whose name gives the bond that breaks after a dash, or as atoms 1 and 2 of its SMILES, and one step's rate isn't a film's etch rate. The functionals' values are def2-TZVPD single points by PySCF 2.15.1, in SMD water unless another continuum is named, on B3LYP-D4's structures, which a learned potential proposed, and with B3LYP-D4's vibrations. Any CCSD(T) is Psi4 1.11's DLPNO, with MP2's correction to the basis limit and ωB97M-V's solvation. The separate reactants are the cluster alone, and the etchant with its waters, each at 1 mol/L but for water, which is pure. Every method's barrier is along the path whose top is the lowest found by ωB97M-V, though it may start from a minimum beside that path, and every method's highest free energy is on that same path, which needn't be the lowest by the other methods. These calculations missed their check against measurements. ωB97M-V's barriers are 13 kJ/mol (17%) off on average for molecules in water, and order 49 of 53 clearly different pairs rightly, but its differences are about as far off as the measured ones are large. Against films' etch rates it's 27 kJ/mol (30%) off for Si, Ge and their compounds, and 44 (54%) too low for metals' oxides. It orders only 24 of 35 clear pairs of films rightly, and wrongly makes nitride faster than silica in dilute HF, and Ge slower than Si in H₂O₂.", "In our oxidations by peroxides, ωB97M-V is on average 14 kJ/mol (about 12% of the barrier) above CCSD(T) at 100 highest saddles whose O–O is over 1.7 Å, by up to 49, but on average level with it at 292 shorter ones. So a barrier with a long O–O is probably too high, and its choice between two mechanisms with unlike O–O lengths is unreliable.", "The products' complex is the lowest oxidised form that was found, which may lie further steps beyond the last saddle."], "members": [{"member": "SiH₃–SiH₃", "note": "Oxidation in several steps.", "ωB97M-V": 76.0, "PBE0-D3(BJ)": 63.9, "r²SCAN-D4": 43.6, "LC-ωPBE-D3(BJ)": 105.5, "ωB97M-V in C-PCM": 64.8}, {"member": "SiH₂(SiH₃)–SiH₃", "note": "Oxidation in several steps.", "ωB97M-V": 70.4, "PBE0-D3(BJ)": 60.1, "r²SCAN-D4": 42.9, "LC-ωPBE-D3(BJ)": 99.7, "ωB97M-V in C-PCM": 59.6}, {"member": "SiH(SiH₃)₂–SiH₃", "note": "Oxidation in several steps.", "ωB97M-V": 73.2, "PBE0-D3(BJ)": 63.1, "r²SCAN-D4": 48.4, "LC-ωPBE-D3(BJ)": 107.5, "ωB97M-V in C-PCM": 60.1}], "agreement": {"margin": 4.0, "all methods": {"on_each_member's_sign": {"agree": 3, "disagree": 0}, "on_each_pair's_order": {"agree": 0, "disagree": 1, "too_close_to_tell": 2}}, "PBE0-D3(BJ) against ωB97M-V": {"on_each_member's_sign": {"agree": 3, "disagree": 0}, "on_each_pair's_order": {"agree": 0, "disagree": 0, "too_close_to_tell": 3}, "mean_difference": -10.8, "mean_absolute_difference_as_percent_of_the_mean_size": 14.8, "mean_absolute_difference_in_changes_between_members_as_percent_of_their_mean_size": null}, "r²SCAN-D4 against ωB97M-V": {"on_each_member's_sign": {"agree": 3, "disagree": 0}, "on_each_pair's_order": {"agree": 0, "disagree": 0, "too_close_to_tell": 3}, "mean_difference": -28.2, "mean_absolute_difference_as_percent_of_the_mean_size": 38.6, "mean_absolute_difference_in_changes_between_members_as_percent_of_their_mean_size": null}, "LC-ωPBE-D3(BJ) against ωB97M-V": {"on_each_member's_sign": {"agree": 3, "disagree": 0}, "on_each_pair's_order": {"agree": 1, "disagree": 0, "too_close_to_tell": 2}, "mean_difference": 31.0, "mean_absolute_difference_as_percent_of_the_mean_size": 42.4, "mean_absolute_difference_in_changes_between_members_as_percent_of_their_mean_size": null}, "ωB97M-V in C-PCM against ωB97M-V": {"on_each_member's_sign": {"agree": 3, "disagree": 0}, "on_each_pair's_order": {"agree": 1, "disagree": 0, "too_close_to_tell": 2}, "mean_difference": -11.7, "mean_absolute_difference_as_percent_of_the_mean_size": 16.0, "mean_absolute_difference_in_changes_between_members_as_percent_of_their_mean_size": null}}}, {"quantity": "the path's highest free energy above the separate reactants at 25 °C, in kJ/mol", "methods_and_checks": ["Each cluster is a free molecule, whose name gives the bond that breaks after a dash, or as atoms 1 and 2 of its SMILES, and one step's rate isn't a film's etch rate. The functionals' values are def2-TZVPD single points by PySCF 2.15.1, in SMD water unless another continuum is named, on B3LYP-D4's structures, which a learned potential proposed, and with B3LYP-D4's vibrations. Any CCSD(T) is Psi4 1.11's DLPNO, with MP2's correction to the basis limit and ωB97M-V's solvation. The separate reactants are the cluster alone, and the etchant with its waters, each at 1 mol/L but for water, which is pure. Every method's barrier is along the path whose top is the lowest found by ωB97M-V, though it may start from a minimum beside that path, and every method's highest free energy is on that same path, which needn't be the lowest by the other methods. These calculations missed their check against measurements. ωB97M-V's barriers are 13 kJ/mol (17%) off on average for molecules in water, and order 49 of 53 clearly different pairs rightly, but its differences are about as far off as the measured ones are large. Against films' etch rates it's 27 kJ/mol (30%) off for Si, Ge and their compounds, and 44 (54%) too low for metals' oxides. It orders only 24 of 35 clear pairs of films rightly, and wrongly makes nitride faster than silica in dilute HF, and Ge slower than Si in H₂O₂.", "In our oxidations by peroxides, ωB97M-V is on average 14 kJ/mol (about 12% of the barrier) above CCSD(T) at 100 highest saddles whose O–O is over 1.7 Å, by up to 49, but on average level with it at 292 shorter ones. So a barrier with a long O–O is probably too high, and its choice between two mechanisms with unlike O–O lengths is unreliable.", "The products' complex is the lowest oxidised form that was found, which may lie further steps beyond the last saddle."], "members": [{"member": "SiH₃–SiH₃", "ωB97M-V": 76.0, "PBE0-D3(BJ)": 63.9, "r²SCAN-D4": 43.6, "LC-ωPBE-D3(BJ)": 105.5, "ωB97M-V in C-PCM": 64.8}, {"member": "SiH₂(SiH₃)–SiH₃", "ωB97M-V": 70.4, "PBE0-D3(BJ)": 60.1, "r²SCAN-D4": 42.9, "LC-ωPBE-D3(BJ)": 99.7, "ωB97M-V in C-PCM": 59.6}, {"member": "SiH(SiH₃)₂–SiH₃", "ωB97M-V": 73.2, "PBE0-D3(BJ)": 63.1, "r²SCAN-D4": 48.4, "LC-ωPBE-D3(BJ)": 107.5, "ωB97M-V in C-PCM": 60.1}], "agreement": {"margin": 4.0, "all methods": {"on_each_member's_sign": {"agree": 3, "disagree": 0}, "on_each_pair's_order": {"agree": 0, "disagree": 1, "too_close_to_tell": 2}}, "PBE0-D3(BJ) against ωB97M-V": {"on_each_member's_sign": {"agree": 3, "disagree": 0}, "on_each_pair's_order": {"agree": 0, "disagree": 0, "too_close_to_tell": 3}, "mean_difference": -10.8, "mean_absolute_difference_as_percent_of_the_mean_size": 14.8, "mean_absolute_difference_in_changes_between_members_as_percent_of_their_mean_size": null}, "r²SCAN-D4 against ωB97M-V": {"on_each_member's_sign": {"agree": 3, "disagree": 0}, "on_each_pair's_order": {"agree": 0, "disagree": 0, "too_close_to_tell": 3}, "mean_difference": -28.2, "mean_absolute_difference_as_percent_of_the_mean_size": 38.6, "mean_absolute_difference_in_changes_between_members_as_percent_of_their_mean_size": null}, "LC-ωPBE-D3(BJ) against ωB97M-V": {"on_each_member's_sign": {"agree": 3, "disagree": 0}, "on_each_pair's_order": {"agree": 1, "disagree": 0, "too_close_to_tell": 2}, "mean_difference": 31.0, "mean_absolute_difference_as_percent_of_the_mean_size": 42.4, "mean_absolute_difference_in_changes_between_members_as_percent_of_their_mean_size": null}, "ωB97M-V in C-PCM against ωB97M-V": {"on_each_member's_sign": {"agree": 3, "disagree": 0}, "on_each_pair's_order": {"agree": 1, "disagree": 0, "too_close_to_tell": 2}, "mean_difference": -11.7, "mean_absolute_difference_as_percent_of_the_mean_size": 16.0, "mean_absolute_difference_in_changes_between_members_as_percent_of_their_mean_size": null}}}]}